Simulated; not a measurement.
{"formula": "Zr6IrAl2", "space_group": "P-62m", "property": "Bader charges", "method": {"name": "r²SCAN, with Bader's analysis of the density", "program": "our DFT code", "known_error": "In our tests on over 100 crystals, our DFT code's and VASP's mean charges of an element differed by 0.01 e in the median, and by about 0.3 e at most, in perchlorates, where our DFT code's match a calculation with all the electrons."}, "notes": ["Sites are numbered by element in the order of the structure's list, and are given only where an element's atoms differ by 0.05 e or more.", "A Bader charge is not an oxidation state: in a salt it's usually smaller, and in an alloy it also counts how the atoms share the space.", "Our own script averages the atoms' charges, and gives any maximum of the density on a bond between two like atoms of a non-metal or metalloid to those atoms.", "Electrons between the atoms, as in an electride, count as an atom's unless the density has a maximum there.", "The values leave out spin–orbit coupling."], "structure": {"cell": {"a": 8.002, "c": 3.387}, "sites": [["Zr", "3f", 0.4009, 0, 0], ["Zr", "3g", 0.7401, 0, 0.5], ["Ir", "1a", 0, 0, 0], ["Al", "2d", "1/3", "2/3", 0.5]], "relaxed_in": "r²SCAN", "starting_structure": "a guess, made by putting other elements into another crystal's structure, and relaxing or resizing it with learned potentials"}, "values": {"mean_charges_e": {"Zr": 0.93, "Ir": -2.59, "Al": -1.51}, "charges_of_unlike_sites_e": {"Zr1": 0.85, "Zr2": 1.02}, "mean_basin_volumes_Å3": {"Zr": 18.2, "Ir": 27.6, "Al": 25.4}}, "ground_state": {"method": "r²SCAN", "program": "our DFT code", "energy_above_hull_meV_per_atom": 20, "magnetic_order": "none"}, "run_times": {"this_property": ["Our DFT code, r²SCAN single point with Bader charges (9 atoms, 735 k-points): 31 s on 4 vCPUs (AMD EPYC)."]}}